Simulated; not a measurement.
{"formula": "FrTlCl3", "space_group": "R-3", "property": "band gap", "method": {"name": "HSE06, without phonons or spin–orbit coupling, but for the values that name the coupling", "program": "dft", "known_error": "In our tests on 150 semiconductors to which it gave 1 to 4 eV, HSE06 missed the measured gap by 0.3 eV on average, and was up to about 1 eV too narrow in ionic ones."}, "notes": ["HSE06's band edges were sought on its k-mesh, at points where the ground state's bands lie at or near their edges, and where its own levels pointed to a narrower gap. So a place that symmetry doesn't fix is usually taken from those bands, and is only rough.", "The change that spin–orbit coupling makes to the gap is from HSE06 made self-consistent with it.", "Coordinates of k are in the reciprocal axes of the conventional cell.", "The remaining notes are on the crystal's structure and ground state.", "Nearly all the compounds of Fr from which the hull is built are copies of like elements' compounds, so a missing competing phase is likelier than usual."], "values": {"band_gap_eV": 1.6, "gap_type": "indirect", "valence_top_at": "zone-boundary point k = (0, 0.5, 1)", "conduction_bottom_at": "zone-boundary point k = (0.5, 0, 0.5)", "least_direct_gap_eV": 2.24, "least_direct_gap_at": "near k = (0.3, 0.41, 0.44)", "band_gap_with_spin_orbit_eV": 1.57, "least_direct_gap_with_spin_orbit_eV": 2.23}, "structure": {"cell": {"a": 7.874, "c": 19.019}, "sites": [["Fr", "6c", 0, 0, 0.25], ["Tl", "3a", 0, 0, 0], ["Tl", "3b", 0, 0, 0.5], ["Cl", "18f", 0.0228, 0.4871, 0.7454]], "relaxed_in": "r²SCAN+rVV10", "starting_structure": "a guess, made by putting other elements into another crystal's structure, with its cell estimated from like compounds, by learned potentials and a fit to DFT's volumes"}, "ground_state": {"method": "r²SCAN+rVV10", "program": "dft", "energy_above_hull_meV_per_atom": 5, "band_gap_eV": 1.17, "band_gap_with_spin_orbit_eV": 1.14, "magnetic_order": "none"}, "run_times": {"this_property": ["HSE06 single point with band energies (10 atoms, 50 k-points, bands at 3 k-points): 25 s on 32 vCPUs (Intel Xeon).", "HSE06 single point with band energies (10 atoms, 16 k-points, bands at 2 k-points): 19 s on 16 vCPUs (Intel Xeon).", "HSE06+SOC single point with band energies (10 atoms, 16 k-points, bands at 2 k-points): 5.0 min on 32 vCPUs (Intel Xeon).", "Together these used 3.0 vCPU-hours."]}}